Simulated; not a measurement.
{"material": "Cmcm LaRh(001) on P6₃mc AlN(10-10)", "family": "metals on semiconductors and insulators", "design": {"substrate": "AlN", "film": "LaRh", "fit": 1}, "method": "One abrupt interface between two stoichiometric slabs in vacuum, at 0 K, with the film strained to the substrate. Indices are on the axes of each space group's standard setting. Each crystal was relaxed beforehand in r²SCAN+rVV10 in VASP. The learned potential PET-MAD ranked its faces and endings, and with D3 chose the arrangement, and but for magnetic metals and some other magnets set the film's thinning and inner displacements and each slab's far face, which DFT holds as they are. r²SCAN+rVV10 in our DFT code (PAW, 480 eV, dipole correction) relaxed up to 6 Å on each side of the interface, and the same atoms of each slab alone, for up to three pairs of endings. The values are those of the pair with the highest work of separation less the cost of its two cuts, which is the potential's less what the bare slabs gain in DFT. Band edges are those of the unstrained bulk crystals in HSE06, plus any spin–orbit shift from r²SCAN in VASP, lined up by the atoms' potentials in each slab's middle, and followed to the interface along any field there.", "check_against_measurements": {"summary": "The barriers were compared with published measurements on 249 pairs, whatever face was measured and with a pair's two barriers related by its measured gap, and were 0.45 eV off for electrons and 0.53 for holes (root mean square), with the largest misses on wide gaps. Their differences between two substrates under one metal beat predicting none, though for electrons only narrowly without the gaps of over 5 eV, but those between two metals on one substrate didn't: they were 0.44 eV off against 0.38, though 70% of those measured at 0.2 eV or more had the right sign. The works were compared with those of 62 pairs, mostly from liquid drops on ceramics or glass and then raised by 28% (the median by which the solid metals' calculated surface energies exceed their liquids' measured surface tensions), and were 0.76 J/m² too high on average, most of all on nitrides, SiC and diamond, and their differences were worse than predicting none (1.04 against 0.54 J/m²). The dipole is unchecked. Where two metals' barriers were calculated to differ by 0.65 eV or more, the measured difference was typically a third of that, so a ranking of metals is the calculation's, and may not hold in real contacts. The 25 electron barriers that were calculated at 0.6 eV or less, with 1.5 eV or more for holes, were 0.5 eV too low on average. About a fifth of the library was added after this comparison: most of its magnets, ordered alloys and semimetals, every crystal of over 24 atoms, and those with Pr, Nd or a noble gas. Eleven electron barriers with those metals, seven of them Cr's, were then 0.77 eV off, or 0.43 without Cr on BN, which was 2.2 eV too low. Three more were stopped unfinished.", "properties": {"electron barrier": {"bar": "missed, with an error in a change of substrate of 0.63 eV, against a bar of 0.40 and 1.31 for predicting no change", "least_change_taken_as_resolved": "0.65 eV"}, "hole barrier": {"bar": "missed, with an error in a change of substrate of 0.80 eV, against a bar of 0.40 and 1.71 for predicting no change", "least_change_taken_as_resolved": "0.8 eV"}}, "failed": {"a barrier's change between two metals on one substrate": "an error of 0.44 eV, against a bar of 0.40 and 0.38 for predicting no change", "work of separation": "an error in a change of 1.04 J/m², against a bar of 0.45 and 0.54 for predicting no change"}}, "known_limit": "Against measurements of liquid metals on crystals with a gap, this method's works of separation did worse than predicting no change. They are those of ideal, clean faces, and can be many times the measured ones, above all on diamond, SiC and nitrides.", "warnings": ["Nothing tests how far the two crystals would react in time, or whether this interface could be grown. Other faces, endings or oxygen contents can give very different values."], "caution": "Some of these results are doubtful; see the notes after them.", "substrate": {"formula": "AlN", "space_group": "P6_3mc", "lattice_lengths_A": [3.102, 3.102, 4.972], "face": "(10-10)", "cells_in_the_ending": 1, "outer_planes_before_relaxing": "AlN, AlN at 0.9 Å, AlN at 2.7 Å", "on_the_relaxed_bare_face": "each element's outermost atom lies at a depth of 0.0 Å for N and 0.2 Å for Al", "hse06_gap_eV": 5.64, "r2scan_rvv10_gap_without_spin_orbit_coupling_eV": 4.88, "spin_orbit_coupling_included": false, "bare_ionisation_energy_eV": 6.85, "bare_electron_affinity_eV": 1.21}, "film": {"formula": "LaRh", "space_group": "Cmcm", "lattice_lengths_A": [3.966, 11.513, 4.098], "face": "(001)", "cells_in_the_ending": 1, "outer_planes_before_relaxing": "LaRh, LaRh at 2.0 Å", "on_the_relaxed_bare_face": "each element's outermost atom lies at a depth of 0.0 Å for La and 0.4 Å for Rh", "note": "The lattice lengths are the unstrained crystal's, and the bare levels the strained film's.", "bare_work_function_eV": 2.92}, "fit": "4 cells of LaRh(001) on 6 of AlN(10-10), with [1-10] along [1-210], in 92.5 Å² and 216 atoms; the film is strained by +4.1% and −2.6% in the plane and −0.4% along its normal", "values": {"electron_barrier_eV": 2.88, "hole_barrier_eV": 2.76, "work_of_separation_J_per_m2": 2.13, "shortest_distance_across_A": 2.14, "interface_dipole_eV": -1.17}, "standard_errors": {}, "definitions": {"electron_barrier_eV": "The substrate's conduction edge less the Fermi level.", "hole_barrier_eV": "The Fermi level less the substrate's valence edge.", "work_of_separation_J_per_m2": "The energy to part the interface into two relaxed slabs, with the film still strained.", "shortest_distance_across_A": "The shortest distance between an atom of the substrate and one of the film.", "interface_dipole_eV": "How far joining raises the film's levels against the substrate's, from where a common vacuum level puts them."}, "search": ["the learned potential PET-MAD, with D3's dispersion, relaxed 32 placings, and has a work of separation of 2.19 J/m² for this one", "AlN ends, before relaxing and in one cell of its face, in AlN, AlN at 0.9 Å, AlN at 2.7 Å", "LaRh ends, before relaxing and in one cell of its face, in LaRh, LaRh at 2.0 Å"], "other_endings": [], "bonding": "shortest distance across 2.14 Å (Rh–N, the film's atom first); contacts within 1.17 times their covalent radii and 0.7 Å of both atoms' shortest: Rh–N 1.1 per nm² at 2.14 Å, La–N 11.9 per nm² at 2.35–3.08 Å, Rh–Al 7.6 per nm² at 2.54–2.80 Å, La–Al 10.8 per nm² at 2.87–3.41 Å", "structure": {"cell_A": [[6.203, 0.0, 0.0], [0.0, 14.915, 0.0], [0.0, 0.0, 43.2]], "symbols": "Al N Al N Al N Al N Al N Al N Al N Al N Al N Al N Al N Al N Al N Al N Al N Al N Al N Al N Al N Al N Al N Al N Al N Al N Al N Al N Al N Al N Al N Al N Al N Al N Al N Al N Al N Al N Al N Al N Al N Al N Al N Al N Al N Al N Al N Al N Al N Al N Al N Al N Al N Al N Al N Al N Al N Al N Al N Al N Al N Al N Al N Al N Al N Al N Al N Al N Al N Al N Al N Al N Al N Al N Al N Al N Al N Al N Al N Al N Al N Al N Al N Al N Al N Al N La Rh La Rh La Rh La Rh La Rh La Rh La Rh La Rh La Rh La Rh La Rh La Rh La Rh La Rh La Rh La Rh La Rh La Rh La Rh La Rh La Rh La Rh La Rh La Rh", "substrate_atoms": 168, "positions_from_the_learned_potential_A": [[3.1, 4.84, 7.31], [3.1, 3.09, 7.12], [1.55, 2.5, 7.88], [1.55, 0.6, 7.95], [1.55, 4.95, 9.79], [1.55, 3.06, 9.76], [6.2, 2.49, 10.64], [6.2, 0.59, 10.64], [3.1, 4.96, 12.44], [3.1, 3.07, 12.44], [1.55, 2.48, 13.33], [1.55, 0.58, 13.33], [1.55, 4.96, 15.12], [1.55, 3.07, 15.12], [0.0, 2.48, 16.02], [0.0, 0.58, 16.02], [3.1, 4.96, 17.81], [3.1, 3.07, 17.81], [1.55, 2.48, 18.7], [1.55, 0.58, 18.7], [1.55, 4.98, 20.49], [1.57, 3.07, 20.49], [6.2, 2.48, 21.29], [6.2, 0.58, 21.32], [3.1, 4.94, 23.18], [3.1, 3.04, 23.22], [1.47, 2.43, 23.93], [1.54, 0.58, 24.0], [3.1, 9.81, 7.31], [3.1, 8.06, 7.12], [1.55, 7.48, 7.88], [1.55, 5.58, 7.95], [1.55, 9.92, 9.79], [1.55, 8.04, 9.76], [6.2, 7.46, 10.64], [6.2, 5.56, 10.64], [3.1, 9.94, 12.44], [3.1, 8.04, 12.44], [1.55, 7.45, 13.33], [1.55, 5.55, 13.33], [1.55, 9.94, 15.12], [1.55, 8.04, 15.12], [0.0, 7.45, 16.02], [0.0, 5.55, 16.02], [3.1, 9.94, 17.81], [3.1, 8.04, 17.81], [1.55, 7.45, 18.7], [1.55, 5.55, 18.7], [1.56, 9.94, 20.5], [1.53, 8.04, 20.52], [6.19, 7.46, 21.43], [6.19, 5.58, 21.38], [3.11, 9.91, 23.22], [3.13, 8.04, 23.11], [1.66, 7.44, 24.05], [1.54, 5.59, 23.96], [3.1, 14.78, 7.31], [3.1, 13.03, 7.12], [1.55, 12.45, 7.88], [1.55, 10.55, 7.95], [1.55, 14.89, 9.79], [1.55, 13.01, 9.76], [6.2, 12.43, 10.64], [6.2, 10.53, 10.64], [3.1, 14.91, 12.44], [3.1, 13.01, 12.44], [1.55, 12.42, 13.33], [1.55, 10.52, 13.33], [1.55, 14.91, 15.12], [1.55, 13.01, 15.12], [0.0, 12.42, 16.02], [0.0, 10.52, 16.02], [3.1, 14.91, 17.81], [3.1, 13.01, 17.81], [1.55, 12.42, 18.7], [1.55, 10.52, 18.7], [1.57, 14.89, 20.47], [1.55, 13.0, 20.52], [0.01, 12.42, 21.43], [0.0, 10.53, 21.41], [3.11, 14.89, 23.18], [3.12, 13.0, 23.16], [1.65, 12.38, 24.18], [1.54, 10.49, 24.17], [6.2, 4.84, 7.31], [6.2, 3.09, 7.12], [4.65, 2.5, 7.88], [4.65, 0.6, 7.95], [4.65, 4.95, 9.79], [4.65, 3.06, 9.76], [3.1, 2.49, 10.64], [3.1, 0.59, 10.64], [6.2, 4.96, 12.44], [6.2, 3.07, 12.44], [4.65, 2.48, 13.33], [4.65, 0.58, 13.33], [4.65, 4.96, 15.12], [4.65, 3.07, 15.12], [3.1, 2.48, 16.02], [3.1, 0.58, 16.02], [6.2, 4.96, 17.81], [6.2, 3.07, 17.81], [4.65, 2.48, 18.7], [4.65, 0.58, 18.7], [4.65, 4.97, 20.48], [4.64, 3.07, 20.48], [3.11, 2.47, 21.37], [3.11, 0.57, 21.38], [6.19, 5.0, 23.15], [0.01, 3.11, 23.03], [4.76, 2.53, 24.01], [4.68, 0.63, 24.05], [6.2, 9.81, 7.31], [6.2, 8.06, 7.12], [4.65, 7.48, 7.88], [4.65, 5.58, 7.95], [4.65, 9.92, 9.79], [4.65, 8.04, 9.76], [3.1, 7.46, 10.64], [3.1, 5.56, 10.64], [6.2, 9.94, 12.44], [6.2, 8.04, 12.44], [4.65, 7.45, 13.33], [4.65, 5.55, 13.33], [4.65, 9.94, 15.12], [4.65, 8.04, 15.12], [3.1, 7.45, 16.02], [3.1, 5.55, 16.02], [6.2, 9.94, 17.81], [6.2, 8.04, 17.81], [4.65, 7.45, 18.7], [4.65, 5.55, 18.7], [4.65, 9.94, 20.49], [4.66, 8.05, 20.5], [3.11, 7.43, 21.35], [3.11, 5.53, 21.38], [6.2, 9.97, 23.18], [6.18, 8.05, 23.37], [4.51, 7.36, 24.2], [4.64, 5.49, 24.1], [6.2, 14.78, 7.31], [6.2, 13.03, 7.12], [4.65, 12.45, 7.88], [4.65, 10.55, 7.95], [4.65, 14.89, 9.79], [4.65, 13.01, 9.76], [3.1, 12.43, 10.64], [3.1, 10.53, 10.64], [6.2, 14.91, 12.44], [6.2, 13.01, 12.44], [4.65, 12.42, 13.33], [4.65, 10.52, 13.33], [4.65, 14.91, 15.12], [4.65, 13.01, 15.12], [3.1, 12.42, 16.02], [3.1, 10.52, 16.02], [6.2, 14.91, 17.81], [6.2, 13.01, 17.81], [4.65, 12.42, 18.7], [4.65, 10.52, 18.7], [4.64, 14.89, 20.47], [4.67, 13.0, 20.52], [3.11, 12.4, 21.38], [3.1, 10.51, 21.42], [0.0, 0.01, 23.06], [0.01, 13.03, 23.35], [4.59, 12.34, 24.13], [4.66, 10.48, 24.16], [5.67, 2.36, 36.08], [2.77, 3.86, 35.88], [2.88, 1.43, 34.06], [0.11, 0.3, 34.02], [5.94, 2.35, 32.05], [2.7, 3.4, 32.02], [2.98, 1.32, 30.16], [0.12, 0.2, 30.2], [5.94, 2.45, 28.55], [2.72, 3.42, 28.26], [3.14, 1.3, 26.33], [0.3, 2.69, 26.16], [4.12, 6.09, 36.08], [1.22, 7.58, 35.88], [1.33, 5.16, 34.06], [4.76, 4.03, 34.02], [4.39, 6.08, 32.05], [1.15, 7.12, 32.02], [1.46, 5.36, 30.08], [4.64, 4.18, 30.15], [4.48, 6.23, 27.92], [1.06, 7.45, 28.17], [1.53, 5.17, 26.26], [4.34, 4.41, 25.97], [2.57, 9.82, 36.08], [5.87, 11.31, 35.88], [5.98, 8.89, 34.06], [3.21, 7.76, 34.02], [2.84, 9.8, 32.05], [5.8, 10.85, 32.02], [5.84, 8.97, 29.87], [3.13, 8.37, 29.67], [3.03, 10.55, 26.54], [5.56, 11.78, 27.51], [6.16, 9.39, 26.1], [3.03, 7.97, 26.38], [1.02, 13.55, 36.08], [4.32, 0.13, 35.88], [4.43, 12.62, 34.06], [1.66, 11.49, 34.02], [1.29, 13.53, 32.05], [4.25, 14.58, 32.02], [4.52, 12.31, 30.03], [1.66, 11.08, 29.72], [1.5, 13.25, 28.43], [4.46, 14.57, 28.28], [6.14, 14.67, 25.9], [3.19, 13.09, 26.27]], "relaxed_positions_A": [[3.1, 4.84, 7.31], [3.1, 3.09, 7.12], [1.55, 2.5, 7.88], [1.55, 0.6, 7.95], [1.55, 4.95, 9.79], [1.55, 3.06, 9.76], [6.2, 2.49, 10.64], [6.2, 0.59, 10.64], [3.1, 4.96, 12.44], [3.1, 3.07, 12.44], [1.55, 2.48, 13.33], [1.55, 0.58, 13.33], [1.55, 4.96, 15.12], [1.55, 3.07, 15.12], [0.0, 2.48, 16.02], [0.0, 0.58, 16.02], [3.1, 4.96, 17.81], [3.1, 3.07, 17.81], [1.55, 2.48, 18.7], [1.55, 0.58, 18.7], [1.54, 4.98, 20.5], [1.56, 3.07, 20.48], [6.2, 2.48, 21.31], [6.2, 0.58, 21.33], [3.09, 4.95, 23.18], [3.09, 3.05, 23.21], [1.47, 2.45, 23.96], [1.53, 0.59, 24.0], [3.1, 9.81, 7.31], [3.1, 8.06, 7.12], [1.55, 7.48, 7.88], [1.55, 5.58, 7.95], [1.55, 9.92, 9.79], [1.55, 8.04, 9.76], [6.2, 7.46, 10.64], [6.2, 5.56, 10.64], [3.1, 9.94, 12.44], [3.1, 8.04, 12.44], [1.55, 7.45, 13.33], [1.55, 5.55, 13.33], [1.55, 9.94, 15.12], [1.55, 8.04, 15.12], [0.0, 7.45, 16.02], [0.0, 5.55, 16.02], [3.1, 9.94, 17.81], [3.1, 8.04, 17.81], [1.55, 7.45, 18.7], [1.55, 5.55, 18.7], [1.55, 9.94, 20.51], [1.53, 8.04, 20.51], [6.19, 7.47, 21.46], [6.19, 5.58, 21.38], [3.09, 9.92, 23.24], [3.12, 8.05, 23.1], [1.65, 7.44, 24.07], [1.54, 5.58, 23.98], [3.1, 14.78, 7.31], [3.1, 13.03, 7.12], [1.55, 12.45, 7.88], [1.55, 10.55, 7.95], [1.55, 14.89, 9.79], [1.55, 13.01, 9.76], [6.2, 12.43, 10.64], [6.2, 10.53, 10.64], [3.1, 14.91, 12.44], [3.1, 13.01, 12.44], [1.55, 12.42, 13.33], [1.55, 10.52, 13.33], [1.55, 14.91, 15.12], [1.55, 13.01, 15.12], [0.0, 12.42, 16.02], [0.0, 10.52, 16.02], [3.1, 14.91, 17.81], [3.1, 13.01, 17.81], [1.55, 12.42, 18.7], [1.55, 10.52, 18.7], [1.56, 14.9, 20.49], [1.54, 13.0, 20.51], [-0.0, 12.43, 21.46], [-0.01, 10.53, 21.42], [3.11, 14.89, 23.2], [3.12, 13.0, 23.14], [1.65, 12.41, 24.21], [1.53, 10.5, 24.18], [6.2, 4.84, 7.31], [6.2, 3.09, 7.12], [4.65, 2.5, 7.88], [4.65, 0.6, 7.95], [4.65, 4.95, 9.79], [4.65, 3.06, 9.76], [3.1, 2.49, 10.64], [3.1, 0.59, 10.64], [6.2, 4.96, 12.44], [6.2, 3.07, 12.44], [4.65, 2.48, 13.33], [4.65, 0.58, 13.33], [4.65, 4.96, 15.12], [4.65, 3.07, 15.12], [3.1, 2.48, 16.02], [3.1, 0.58, 16.02], [6.2, 4.96, 17.81], [6.2, 3.07, 17.81], [4.65, 2.48, 18.7], [4.65, 0.58, 18.7], [4.65, 4.97, 20.49], [4.64, 3.07, 20.48], [3.1, 2.46, 21.39], [3.11, 0.57, 21.38], [6.19, 5.0, 23.17], [0.0, 3.11, 23.04], [4.75, 2.56, 24.05], [4.66, 0.65, 24.08], [6.2, 9.81, 7.31], [6.2, 8.06, 7.12], [4.65, 7.48, 7.88], [4.65, 5.58, 7.95], [4.65, 9.92, 9.79], [4.65, 8.04, 9.76], [3.1, 7.46, 10.64], [3.1, 5.56, 10.64], [6.2, 9.94, 12.44], [6.2, 8.04, 12.44], [4.65, 7.45, 13.33], [4.65, 5.55, 13.33], [4.65, 9.94, 15.12], [4.65, 8.04, 15.12], [3.1, 7.45, 16.02], [3.1, 5.55, 16.02], [6.2, 9.94, 17.81], [6.2, 8.04, 17.81], [4.65, 7.45, 18.7], [4.65, 5.55, 18.7], [4.64, 9.94, 20.51], [4.66, 8.05, 20.5], [3.1, 7.44, 21.36], [3.1, 5.54, 21.38], [6.19, 9.98, 23.21], [6.17, 8.06, 23.37], [4.5, 7.38, 24.22], [4.64, 5.51, 24.06], [6.2, 14.78, 7.31], [6.2, 13.03, 7.12], [4.65, 12.45, 7.88], [4.65, 10.55, 7.95], [4.65, 14.89, 9.79], [4.65, 13.01, 9.76], [3.1, 12.43, 10.64], [3.1, 10.53, 10.64], [6.2, 14.91, 12.44], [6.2, 13.01, 12.44], [4.65, 12.42, 13.33], [4.65, 10.52, 13.33], [4.65, 14.91, 15.12], [4.65, 13.01, 15.12], [3.1, 12.42, 16.02], [3.1, 10.52, 16.02], [6.2, 14.91, 17.81], [6.2, 13.01, 17.81], [4.65, 12.42, 18.7], [4.65, 10.52, 18.7], [4.64, 14.89, 20.48], [4.66, 13.0, 20.51], [3.1, 12.4, 21.39], [3.09, 10.52, 21.42], [-0.01, 0.03, 23.09], [-0.01, 13.04, 23.35], [4.56, 12.36, 24.17], [4.64, 10.5, 24.17], [5.82, 2.25, 36.29], [2.92, 3.74, 36.09], [3.03, 1.32, 34.27], [0.26, 0.19, 34.23], [6.09, 2.23, 32.26], [2.85, 3.28, 32.23], [3.04, 1.27, 30.29], [0.15, 0.16, 30.29], [6.02, 2.46, 28.63], [2.81, 3.5, 28.3], [3.15, 1.25, 26.36], [0.31, 2.69, 26.21], [4.27, 5.98, 36.29], [1.37, 7.47, 36.09], [1.48, 5.04, 34.27], [4.92, 3.92, 34.23], [4.54, 5.96, 32.26], [1.3, 7.01, 32.23], [1.56, 5.35, 30.23], [4.68, 4.13, 30.24], [4.56, 6.26, 28.04], [1.11, 7.57, 28.23], [1.58, 5.18, 26.3], [4.45, 4.48, 25.93], [2.72, 9.7, 36.29], [6.03, 11.2, 36.09], [6.13, 8.77, 34.27], [3.36, 7.65, 34.23], [2.99, 9.69, 32.26], [5.95, 10.74, 32.23], [6.06, 8.91, 30.06], [3.27, 8.34, 29.7], [3.04, 10.49, 26.57], [5.36, 11.94, 27.35], [6.16, 9.43, 26.13], [3.01, 7.88, 26.41], [1.17, 13.43, 36.29], [4.48, 0.01, 36.09], [4.58, 12.5, 34.27], [1.81, 11.38, 34.23], [1.44, 13.42, 32.26], [4.4, 14.47, 32.23], [4.62, 12.28, 30.17], [1.92, 11.06, 30.03], [1.53, 13.11, 28.51], [4.49, 14.55, 28.33], [6.17, 14.68, 25.95], [3.07, 13.18, 26.31]], "largest_force_eV_per_A": 0.072}, "notes_on_the_results": {"warnings": ["The joined cell has rearranged, moving an atom of La in LaRh by 2.7 Å, and another search could end elsewhere.", "Alone, the slab of LaRh has rearranged, moving an atom of Rh by 2.2 Å, much as in the joined cell. Its bare levels are that slab's, and the work is measured against it."]}, "run_times": ["structure search with the learned potential PET-MAD and D3 (216 atoms): 358 s on 16 vCPUs (Intel Xeon).", "r²SCAN+rVV10 potentials and edges of a bulk crystal in our DFT code (4 atoms): 4 s on 16 vCPUs (AMD EPYC).", "HSE06 band edges of a bulk crystal in our DFT code (4 atoms): 8 s on 16 vCPUs (Intel Xeon).", "r²SCAN+rVV10 relaxation of a slab in our DFT code, 3 runs (48 to 216 atoms): 194 to 1,019 s each on 16 vCPUs (Intel Xeon).", "r²SCAN+rVV10 single point of a slab in our DFT code, 3 runs (48 to 216 atoms): 143 to 464 s each on 16 vCPUs (Intel Xeon)."]}